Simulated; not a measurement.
{"formula": "CrPd2Pt5", "space_group": "I4/mmm", "property": "orbital make-up of the electronic states", "method": {"name": "r²SCAN, with Löwdin's projections of the states", "program": "our DFT code", "known_error": "In our tests on 61 crystals, our DFT code and VASP agreed within 0.05 eV on a centre and 1 point on a share nine times in ten, but another choice of orbitals often changes a share by 10 to 60% of itself, and typically moves a centre by 0.1 eV, or by 0.3 for an early metal's d and 0.7 for a metal's p."}, "notes": ["Our DFT code projects the states on free atoms' orbitals, made orthogonal by Löwdin's method, and our own script averages over energy, so counts and shares are approximate.", "A shell's centre is the mean energy of the middle 80% of its filled states, over all its element's atoms, and its marks are the means around their 10% and 90% points. Its count includes its share of the bonds, so a formally empty shell has one too.", "Energies are from the Fermi level, and states are counted down to −12 eV, or −17 for Cr 3d. A shell may have gaps between its marks, so its centre is a mean and needn't be a level. Weight in a distant band can pull a mark far out, and the centre too.", "Densities of states are of both spins, and are converged to about 5%, except beside narrow peaks and in dips. Those at the Fermi level are averaged over about 0.1 eV, so beside a steep edge they take in its tail.", "The rest of the states lies in shells that aren't named, such as most elements' outer s, or in no orbital, as between the atoms. Most metals' empty p shells aren't projected on, so their neighbours' counts and shares take in part of that weight.", "These states are calculated without spin–orbit coupling, which would split Pt 5d.", "The remaining notes are on the crystal's structure and ground state.", "r²SCAN can give a metal moments that are too large, or that the real one lacks, and can choose the wrong order."], "caution": "The crystal's structure or ground state is in some doubt; see the notes after the results.", "values": {"filled_shells": {"Cr 3d": {"electrons_per_atom": 4.8, "centre_eV": -2.23, "lower_mark_eV": -5.5, "upper_mark_eV": -0.3}, "Pd 4d": {"electrons_per_atom": 9.3, "centre_eV": -2.68, "lower_mark_eV": -5.1, "upper_mark_eV": -0.6}, "Pt 5d": {"electrons_per_atom": 8.9, "centre_eV": -3.52, "lower_mark_eV": -5.9, "upper_mark_eV": -0.9}}, "states_at_the_fermi_level_per_eV_per_atom": 1.34, "mean_states_per_eV_per_atom_in_ranges_from_the_fermi_level": {"−1.5 to 0 eV": 1.29, "−0.3 to 0 eV": 1.36, "0 to 0.3 eV": 1.15, "0 to 1.5 eV": 0.57}, "shares_at_the_fermi_level_percent": {"Pt 5d": 59, "Pd 4d": 22, "Cr 3d": 14, "the rest": 5}, "states_at_the_fermi_level_per_eV_per_atom_of_its_element": {"Cr 3d": 1.45, "Pd 4d": 1.2, "Pt 5d": 1.27}}, "structure": {"cell": {"a": 3.91, "c": 15.649}, "sites": [["Cr", "2a", 0, 0, 0], ["Pd", "4e", 0, 0, 0.2527], ["Pt", "2b", 0, 0, 0.5], ["Pt", "8g", 0, 0.5, 0.1213]], "relaxed_in": "r²SCAN", "starting_structure": "a guess, made by putting other elements into another crystal's structure, and relaxing or resizing it with learned potentials"}, "ground_state": {"method": "r²SCAN", "program": "our DFT code", "energy_above_hull_meV_per_atom": 0, "magnetic_order": "antiferromagnetic", "kind_of_order_is_decided_in_this_method": false}, "notes_on_the_results": {"notes": ["Within 1.5 eV of the Fermi level the density of states, per eV and atom and averaged over about 0.1 eV, is highest (1.45) at −1.45 eV. Within 1.5 eV of the Fermi level it is lowest (0.23) at +0.80 eV.", "The remaining notes are on the crystal's structure and ground state.", "The magnetic order is undecided, since the lowest states are too close to rank with confidence."]}, "run_times": {"this_property": ["Our DFT code, r²SCAN single point with density of states (16 atoms, 7×7×7 k-mesh, 2,028-point k-mesh for the density of states, spin-polarised): 3.2 min on 16 vCPUs (AMD EPYC)."]}}